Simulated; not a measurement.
{"formula": "LaB12H12", "space_group": "P31c", "property": "effective masses", "method": {"name": "r²SCAN without spin–orbit coupling or phonons, as the bare bands' conductivity masses, averaged over each edge's carriers at 300 K", "program": "The DFT code and BoltzTraP2 26.3.1", "known_error": "Our tests don't cover masses that fail their checks, or that are from a gap under 0.1 eV."}, "notes": ["Carrier masses, by BoltzTraP2 on the DFT code's bands in r²SCAN without spin–orbit coupling, whose gap is 0.08 eV. They are averaged over the carriers in all of a band edge's valleys at 300 K, with one relaxation time. The figures in these notes are only a guide, and aren't given as values.", "The remaining notes are on the crystal's structure and ground state.", "r²SCAN can choose the wrong magnetic order, or give one to a crystal that really has none."], "caution": "Some of these results are doubtful; see the notes after them.", "values": {"electron_mass_mₑ": null, "hole_mass_mₑ": null}, "structure": {"cell": {"a": 7.109, "c": 11.198}, "sites": [["La", "2b", "1/3", "2/3", -0.0167], ["B", "6c", 0.0775, 0.4681, 0.3441], ["B", "6c", 0.1331, 0.723, 0.4013], ["B", "6c", 0.1742, 0.5414, 0.492], ["B", "6c", 0.2112, 0.7037, 0.2528], ["H", "6c", 0.0078, 0.7718, 0.9226], ["H", "6c", 0.0651, 0.4535, 0.578], ["H", "6c", 0.1225, 0.7313, 0.169], ["H", "6c", 0.1044, 0.4347, 0.8174]], "relaxed_in": "r²SCAN", "starting_structure": "a guess, made by putting other elements into another crystal's structure, and relaxing or resizing it with learned potentials"}, "ground_state": {"method": "r²SCAN", "program": "dft", "energy_above_hull_meV_per_atom": 0, "magnetic_order": "ferromagnetic", "kind_of_order_is_decided_in_this_method": false}, "notes_on_the_results": {"notes": ["Electrons, whose edge lies at Γ: 1.60 mₑ in the ab plane and 8.72 along c, with a harmonic mean of 2.20. Their density-of-states mass, that of one band with both spins which would hold as many carriers as all their valleys do, is 2.43 mₑ. Two bands of one spin meet at the edge, to within 5 meV. The other spin's edge lies about 0.21 eV higher.", "Holes, whose edge lies at Γ: 2.97 mₑ in the ab plane and 6.80 along c, with a harmonic mean of 3.66. Their density-of-states mass, that of one band with both spins which would hold as many carriers as all their valleys do, is 2.70 mₑ. At the edge's own wavevector, the next band of its spin lies 0.26 eV lower. Among the states within 0.1 eV of the edge, that vertical distance falls to zero. The other spin's edge lies about 5.53 eV lower.", "With a gap under 0.1 eV the masses are unsure, since a slight error in the levels could close it, or change a light mass greatly.", "The remaining notes are on the crystal's structure and ground state.", "The magnetic order is undecided, since the lowest states are too close to rank with confidence.", "In r²SCAN, a gap as narrow as this crystal's is often half the real one, or less."]}, "run_times": {"this_property": ["r²SCAN single point with band energies, 7 runs (50 atoms, 192 k-points, spin-polarised): from 32 s (bands at 24 k-points) to 3.8 min (bands at 320 k-points) on 16 vCPUs, summing to 12 min.", "BoltzTraP2, band interpolation and Boltzmann transport (50 atoms, 15 bands, 203 irreducible k-points): 14 s on 4 vCPUs (AMD EPYC).", "Together these used 3.3 vCPU-hours."]}}